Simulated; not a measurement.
{"material": "Fm-3m GeTe(111) on P-3m1 SbTe(0001)", "family": "junctions of semiconductors and insulators", "design": {"substrate": "SbTe", "film": "GeTe Fm-3m", "fit": 1}, "method": "Our DFT code. r²SCAN+rVV10 with PAW at 480 eV and a dipole correction, on two stoichiometric slabs that meet at one interface, in vacuum. A metal's slab is about 12 Å thick, and another's about 18 to 22 Å, or less in the densest crystals. The learned potential PET-MAD, with D3, thins the strained film, relaxes each slab's far face, and searches the placings of a few stored endings. It moves a magnetic metal, and some other magnets, only as a whole, and those thin as a usual metal does. For up to three pairs of endings, DFT then relaxes up to 6 Å on each side of the interface, with the rest of the film rigid, and the same atoms of each slab alone. The values are those of the pair with the highest work of separation less the cost of its two cuts, which is the potential's less what the bare slabs gain in DFT. Band edges are the unstrained bulk crystals' in HSE06, plus spin–orbit shifts from r²SCAN in VASP where an element is as heavy as Cu (in a magnet, only with Se, Br, Te or I). They are lined up by the atoms' potentials in each slab's middle, and followed to the interface along any field there. Where a metal's carriers enter r²SCAN's own bands, they are read just behind the relaxed atoms. The crystals were relaxed once beforehand in VASP's r²SCAN+rVV10, and PET-MAD ranked their faces.", "check_against_measurements": {"summary": "The valence offsets were compared with published measurements on 103 pairs, whatever face was measured, and the conduction offsets on 40, many of them derived from measured gaps. They were 0.91 and 0.93 eV off (root mean square). Half of the valence offsets were within 0.38 eV, but 19 missed by over 1 eV, and the worst by 3.9 eV. Sorted afterwards, those with a face that is said to be made neutral by a partly filled plane, or with a warning of a field, did no better than predicting no change, and those with a gap of over 6 eV were about 1.2 eV off. The work and the dipole are unchecked. About a fifth of the library was added after this comparison: most of its magnets, ordered alloys and semimetals, every crystal of over 24 atoms, and those with Pr, Nd or a noble gas.", "properties": {"valence offset": {"bar": "missed, with a mean error in a change of 0.92 eV, against a bar of 0.35 and 1.76 for predicting no change", "least_change_taken_as_resolved": "0.95 eV"}, "conduction offset": {"bar": "missed, with a mean error in a change of 0.70 eV, against a bar of 0.35 and 1.42 for predicting no change", "least_change_taken_as_resolved": "0.95 eV"}}}, "known_limit": "Our DFT code often warns that a k-mesh, which is shifted off Γ, lacks the crystal's symmetry. For 107 bulk crystals with that warning, the HSE06 gaps were within 0.1 eV of VASP's. Its effect on the slabs is untested.", "no_result": "The band edges of bulk SbTe couldn't be calculated, so no DFT was run on the interface. The electrons did not reach self-consistency.", "run_times": ["structure search with the learned potential PET-MAD and D3 (52 atoms): 125 s on 16 vCPUs (Intel Xeon).", "r²SCAN+rVV10 potentials and edges of a bulk crystal in our DFT code, 2 runs (2 to 12 atoms): 3 to 6 s each on 16 vCPUs (AMD EPYC).", "HSE06 band edges of a bulk crystal in our DFT code, 2 runs (2 to 12 atoms): 5 to 38 s each on 16 vCPUs (AMD EPYC)."]}